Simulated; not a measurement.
{"formula": "ZnAl2B28", "space_group": "P1", "property": "effective masses", "method": {"name": "r²SCAN without spin–orbit coupling or phonons, as the bare bands' conductivity masses, averaged over each edge's carriers at 300 K", "program": "The DFT code and BoltzTraP2 26.3.1", "known_error": "In our tests against HSE06 with spin–orbit coupling, r²SCAN's mean masses were 8% off for the electrons of 12 semiconductors and 13% off for the holes of nine, which were mostly too light."}, "notes": ["A carrier's mass is the harmonic mean over directions.", "The distance to the next band is the least at one k-point, among the states within 0.1 eV of the edge.", "The calculated cell is nearly 2 copies of a smaller one. That folds the bands, so the next band can be the same one, brought from another wavevector."], "values": {"electron_mass_mₑ": 0.98, "electron_masses_by_direction_mₑ": {"at 25° from [1−10]": 0.72, "at 17° from c": 0.82, "at 14° from the normal to the ac plane": 2.2}, "electron_density_of_states_mass_mₑ": 1.6, "effective_density_of_conduction_states_at_300_K_per_cm3": 5.1e+19, "distance_to_the_next_conduction_band_eV": 0.45, "hole_mass_mₑ": 1.1, "hole_masses_by_direction_mₑ": {"at 13° from [1−10]": 0.7, "at 13° from the normal to the ab plane": 1.0, "at 5° from [110]": 2.7}, "hole_density_of_states_mass_mₑ": 2.2, "effective_density_of_valence_states_at_300_K_per_cm3": 8.2e+19, "distance_to_the_next_valence_band_eV": 0.03}, "structure": {"cell": {"a": 7.149, "b": 7.157, "c": 10.94, "alpha": 102.21, "beta": 101.45, "gamma": 111.52}, "sites": [["Zn", "1a", -0.0017, -0.0049, -0.0004], ["Zn", "1a", 0.221, 0.5614, 0.3164], ["Al", "1a", 0.5534, 0.2108, 0.6353], ["Al", "1a", 0.5727, 0.4926, 0.9044], ["Al", "1a", 0.6101, 0.792, 0.1664], ["Al", "1a", 0.9356, 0.5506, 0.5933], ["B", "1a", 0.1855, 0.2798, 0.4456], ["B", "1a", 0.1862, 0.1252, 0.289], ["B", "1a", 0.1877, 0.7792, 0.9471], ["B", "1a", 0.1876, 0.6219, 0.7904], ["B", "1a", 0.2078, 0.1363, 0.5639], ["B", "1a", 0.2097, 0.383, 0.8153], ["B", "1a", 0.2108, 0.6326, 0.0647], ["B", "1a", 0.2161, 0.8916, 0.3153], ["B", "1a", 0.2249, 0.394, 0.9831], ["B", "1a", 0.2311, 0.9004, 0.4836], ["B", "1a", 0.3475, 0.14, 0.4394], ["B", "1a", 0.3441, 0.6355, 0.9437], ["B", "1a", 0.3553, 0.2991, 0.7248], ["B", "1a", 0.3578, 0.0451, 0.0406], ["B", "1a", 0.356, 0.6994, 0.6933], ["B", "1a", 0.3554, 0.7989, 0.2247], ["B", "1a", 0.3586, 0.2029, 0.1978], ["B", "1a", 0.3588, 0.5456, 0.5398], ["B", "1a", 0.393, 0.3113, 0.0667], ["B", "1a", 0.3991, 0.8162, 0.5673], ["B", "1a", 0.495, 0.0405, 0.1959], ["B", "1a", 0.499, 0.5384, 0.6934], ["B", "1a", 0.549, 0.2133, 0.9846], ["B", "1a", 0.5559, 0.6982, 0.3258], ["B", "1a", 0.552, 0.4642, 0.2344], ["B", "1a", 0.5529, 0.9631, 0.7365], ["B", "1a", 0.5551, 0.1981, 0.8238], ["B", "1a", 0.5577, 0.7201, 0.4864], ["B", "1a", 0.6171, 0.5483, 0.5658], ["B", "1a", 0.6192, 0.0471, 0.0656], ["B", "1a", 0.6185, 0.7934, 0.8147], ["B", "1a", 0.6225, 0.2942, 0.3152], ["B", "1a", 0.6236, 0.3122, 0.4754], ["B", "1a", 0.6195, 0.8115, 0.9761], ["B", "1a", 0.6756, 0.4692, 0.1083], ["B", "1a", 0.6812, 0.9744, 0.6068], ["B", "1a", 0.7767, 0.1959, 0.2339], ["B", "1a", 0.7803, 0.7021, 0.7341], ["B", "1a", 0.8166, 0.2142, 0.5729], ["B", "1a", 0.8137, 0.3061, 0.1024], ["B", "1a", 0.8159, 0.4635, 0.2597], ["B", "1a", 0.8145, 0.967, 0.7623], ["B", "1a", 0.8162, 0.8123, 0.6056], ["B", "1a", 0.82, 0.715, 0.0749], ["B", "1a", 0.8269, 0.3747, 0.8569], ["B", "1a", 0.8264, 0.874, 0.362], ["B", "1a", 0.9442, 0.1133, 0.3181], ["B", "1a", 0.9497, 0.6162, 0.8177], ["B", "1a", 0.9583, 0.1241, 0.4848], ["B", "1a", 0.9628, 0.6223, 0.9848], ["B", "1a", 0.962, 0.3723, 0.7379], ["B", "1a", 0.9657, 0.8775, 0.239], ["B", "1a", 0.9837, 0.3853, 0.0102], ["B", "1a", 0.9854, 0.2295, 0.8558], ["B", "1a", 0.9883, 0.7316, 0.3535], ["B", "1a", 0.9905, 0.8848, 0.5109]], "relaxed_in": "r²SCAN", "starting_structure": "a guess, made by putting other elements into another crystal's structure, and relaxing or resizing it with learned potentials"}, "ground_state": {"method": "r²SCAN", "program": "dft", "energy_above_hull_meV_per_atom": 0, "magnetic_order": "none"}, "notes_on_the_results": {"notes": ["The remaining notes are on the crystal's structure and ground state.", "At its size, the gap in r²SCAN is typically 20 to 40% too narrow, by our tests, and can be under half the real one."]}, "run_times": {"this_property": ["r²SCAN single point with band energies, 6 runs (62 atoms, 60 k-points): from 30 s (bands at 2 k-points) to 2.6 min (bands at 320 k-points) on 16 vCPUs (AMD EPYC), summing to 10 min.", "BoltzTraP2, band interpolation and Boltzmann transport (62 atoms, 5 bands, 587 irreducible k-points): 5 s on 4 vCPUs (AMD EPYC).", "Together these used 2.8 vCPU-hours."]}}